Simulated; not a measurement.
{"property": "segregation of a dopant, solute or vacancy to a planar fault", "host": "InN", "host_structure": "wurtzite", "fault": "inversion domain boundary of the type IDB* on (1 0 -1 0)", "guest": "Ge on a site of N, at a charge of −1", "series": ["Guests on sites of N at the inversion domain boundary of the type IDB* on (1 0 -1 0) in wurtzite InN"], "definition": "A segregation energy is that of the cell with the guest at a site, less that with it at the reference, 8.2 Å from the fault's middle. A negative one means that the fault binds the guest. The two elements change places across the boundary, and one side is shifted by c/2, so that as built no like atoms bond. The cell has a uniform background of opposite charge, and no free carriers. The record is for this charge alone, which needn't be the stable one.", "method": "r²SCAN, with plane waves and PAW, in a fixed periodic cell of 288 sites, in which the faults lie 18 Å apart and the guest 10.6 Å from its images. The learned potential PET-MAD, which knows no charge, relaxed 24 starts, with the guest or its neighbours pushed off each site. r²SCAN relaxed every atom, from each ideal site and from a form off it, shaken and without symmetry. The plane waves faded out smoothly about a cutoff of 510 eV, with Gaussian smearing of 0.01 eV, and energies are taken to zero width. The k-mesh was 2×2×1, shifted off Γ. The DFT code's search for lower electronic states ran on each final structure, and included magnetic ones. HSE06 and PBEsol repeated the main sites as single points on r²SCAN's structures, at 480 and 480 eV. The structures were scaled by 0.998 for PBEsol, which brings the pure host to that functional's own volume. There is no spin–orbit coupling, and no vibration or temperature. Neighbours are listed out to 2.64 Å, or to 1.22 times the nearest one's distance if that is more.", "known_errors": "No segregation energy has been checked against a measurement. Wider or longer cells moved ten guests' energies by 0.003 eV (3%) on average, and at most by 0.019. A search with about three times the starts, and harder shakes, changed one of 32 cases drawn at random by over 0.01 eV: an interstitial H, by 0.08. None of those guests had a lone pair.", "segregation_energy_on_the_site_nearest_the_fault's_middle_eV": {"r2SCAN": 0.139, "HSE06": 0.184, "PBEsol": 0.108}, "agreement": "The methods agree on the sign. They span 0.076, or 53% of their mean size.", "lowest_site_near_the_fault": {"height_ang": -5.15, "segregation_energy_eV": {"r2SCAN": -0.006, "HSE06": -0.007, "PBEsol": -0.005}}, "sites": [{"height_ang": -1.08, "segregation_energy_eV": {"r2SCAN": 0.139, "HSE06": 0.184, "PBEsol": 0.108}, "r2SCAN": {"without_the_guest": {"neighbours_ang": "2 In at 2.141, 1 In at 2.161, 1 In at 2.207", "bader_charge_e": -1.56}, "neighbours_ang": "2 In at 2.443, 1 In at 2.450, 1 In at 2.586", "move_off_the_site_ang": 0.39, "bader_charge_e": -0.87, "gap_on_a_mesh_that_misses_the_band_edges_eV": 0.36}}, {"height_ang": -2.08, "segregation_energy_eV": {"r2SCAN": 0.007, "HSE06": 0.018, "PBEsol": 0.021}, "r2SCAN": {"without_the_guest": {"neighbours_ang": "2 In at 2.145, 2 In at 2.166", "bader_charge_e": -1.55}, "neighbours_ang": "2 In at 2.440, 2 In at 2.462", "move_off_the_site_ang": 0.08, "bader_charge_e": -0.77, "gap_on_a_mesh_that_misses_the_band_edges_eV": 0.44}}, {"height_ang": -4.13, "segregation_energy_eV": {"r2SCAN": 0.024}, "r2SCAN": {"without_the_guest": {"neighbours_ang": "2 In at 2.160, 2 In at 2.167", "bader_charge_e": -1.55}, "neighbours_ang": "2 In at 2.452, 1 In at 2.461, 1 In at 2.468", "move_off_the_site_ang": 0.06, "bader_charge_e": -0.8, "gap_on_a_mesh_that_misses_the_band_edges_eV": 0.4}}, {"height_ang": -5.15, "segregation_energy_eV": {"r2SCAN": -0.006, "HSE06": -0.007, "PBEsol": -0.005}, "r2SCAN": {"without_the_guest": {"neighbours_ang": "3 In at 2.160, 1 In at 2.171", "bader_charge_e": -1.55}, "neighbours_ang": "2 In at 2.451, 1 In at 2.456, 1 In at 2.467", "move_off_the_site_ang": 0.07, "bader_charge_e": -0.8, "gap_on_a_mesh_that_misses_the_band_edges_eV": 0.43}}, {"height_ang": -7.2, "segregation_energy_eV": {"r2SCAN": 0.005}, "r2SCAN": {"without_the_guest": {"neighbours_ang": "3 In at 2.162, 1 In at 2.170", "bader_charge_e": -1.55}, "neighbours_ang": "3 In at 2.452, 1 In at 2.468", "move_off_the_site_ang": 0.06, "bader_charge_e": -0.8, "gap_on_a_mesh_that_misses_the_band_edges_eV": 0.42}}, {"height_ang": -8.22, "role": "the reference", "stands_at_eV": 0.0, "r2SCAN": {"without_the_guest": {"neighbours_ang": "3 In at 2.161, 1 In at 2.171", "bader_charge_e": -1.55}, "neighbours_ang": "3 In at 2.453, 1 In at 2.468", "move_off_the_site_ang": 0.06, "bader_charge_e": -0.8, "gap_on_a_mesh_that_misses_the_band_edges_eV": 0.42}}], "clean_fault_r2SCAN": {"energy_mJ_per_m2": 209, "expansion_along_the_normal_ang": 0.058, "volume_for_each_site_ang3": 15.64}, "perfect_crystal_r2SCAN": {"space_group": "P6_3mc (186)", "unstrained_cell_to_which_the_indices_refer": {"a_ang": 3.548, "b_ang": 3.548, "c_ang": 5.722, "alpha": 90.0, "beta": 90.0, "gamma": 120.0}, "bulk_modulus_at_fixed_shape_and_sites_GPa": 140, "unstrained_gap_eV": 0.08}, "structures_r2SCAN": {"about": "The atoms are those nearest the guest, in Å from it, with z along the fault's normal.", "cell_ang": [[10.643, 0.0, 0.0], [0.0, 11.444, 0.0], [0.0, 0.0, 36.984]], "at_a_height_of_-1.08_ang": ["Ge 0.000 0.000 0.000", "In -2.022 -0.424 -1.303", "In 2.022 -0.424 -1.303", "In 0.000 0.472 2.404", "In 0.000 2.584 -0.106", "In 0.000 -3.003 -0.148", "N 0.000 2.671 2.115", "N -1.856 -2.603 -1.235", "N 1.856 -2.603 -1.235", "N 3.619 0.381 -0.136", "N -3.619 0.381 -0.136", "N 1.845 -0.298 3.196", "N -1.845 -0.298 3.196", "N 0.000 -3.164 2.043", "N -1.832 0.358 -3.309", "N 1.832 0.358 -3.309", "N -1.773 3.295 -1.144", "N 1.773 3.295 -1.144"], "at_the_reference": ["Ge 0.000 0.000 0.000", "In -1.970 -0.837 1.196", "In 1.970 -0.837 1.195", "In 0.000 -0.839 -2.307", "In 0.000 2.468 0.026", "In 0.000 -3.488 0.022", "N 3.612 -0.036 0.034", "N -3.611 -0.036 0.034", "N 0.000 2.962 -2.099", "N 1.828 2.966 1.093", "N -1.828 2.966 1.093", "N 1.824 -0.046 -3.180", "N -1.824 -0.047 -3.180", "N 0.000 -3.013 -2.112", "N 1.832 -3.011 1.103", "N -1.832 -3.011 1.103", "N 1.837 -0.043 3.217", "N -1.838 -0.043 3.218"]}, "run_times": ["r²SCAN relaxation of the perfect crystal, in the DFT code (4 atoms): 14 s on 8 vCPUs (AMD EPYC).", "a search of a boundary's structures on the learned potential PET-MAD (48 atoms): 53 s on 16 vCPUs (AMD EPYC).", "r²SCAN relaxation of a fault, with single points of it and of the perfect crystal, in the DFT code (48 atoms): 321 s on 16 vCPUs (AMD EPYC).", "a search of a guest's sites and forms on the learned potential PET-MAD (288 atoms): 146 s on 16 vCPUs (Intel Xeon).", "r²SCAN runs of the wide cell without a guest, in the DFT code, 2 runs (288 atoms): 22 to 540 s each on 16 vCPUs (AMD EPYC, Intel Xeon).", "r²SCAN relaxation and single point of a guest at one site, in the DFT code, 12 runs (288 atoms): 1,277 to 2,070 s each on 16 vCPUs (AMD EPYC, Intel Xeon).", "HSE06 single points on r²SCAN's structures, in the DFT code (288 atoms): 6,669 s on 60 vCPUs (AMD EPYC).", "PBEsol search for the perfect crystal's volume, in the DFT code (4 atoms): 5 s on 8 vCPUs (AMD EPYC).", "PBEsol single points on r²SCAN's structures, in the DFT code, 4 runs (288 atoms): 727 to 1,843 s each on 16 vCPUs (AMD EPYC, Intel Xeon)."]}